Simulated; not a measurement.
{"material": "P2₁3 RuSi(100) on Fd-3m Ge(111)", "family": "junctions of semiconductors and insulators", "design": {"substrate": "Ge", "film": "RuSi", "fit": 1}, "method": "One abrupt interface between two stoichiometric slabs in vacuum, at 0 K, with the film strained to the substrate. Indices are on the axes of each space group's standard setting. Each crystal was relaxed beforehand in r²SCAN+rVV10 in VASP. The learned potential PET-MAD ranked its faces and endings, and with D3 chose the arrangement, and but for magnetic metals and some other magnets set the film's thinning and inner displacements and each slab's far face, which DFT holds as they are. r²SCAN+rVV10 in our DFT code (PAW, 480 eV, dipole correction) relaxed up to 6 Å on each side of the interface, and the same atoms of each slab alone, for up to three pairs of endings. The values are those of the pair with the highest work of separation less the cost of its two cuts, which is the potential's. Band edges are those of the unstrained bulk crystals in HSE06, plus any spin–orbit shift from r²SCAN in VASP, lined up by the atoms' potentials in each slab's middle, and followed to the interface along any field there.", "check_against_measurements": {"summary": "The valence offsets were compared with published measurements on 103 pairs, whatever face was measured, and the conduction offsets on 40, many of them derived from measured gaps. They were 0.91 and 0.93 eV off (root mean square). Half of the valence offsets were within 0.38 eV, but 19 missed by over 1 eV, and the worst by 3.9 eV. Sorted afterwards, those with a face that is said to be made neutral by a partly filled plane, or with a warning of a field, did no better than predicting no change, and those with a gap of over 6 eV were about 1.2 eV off. The work and the dipole are unchecked. About a fifth of the library was added after this comparison: most of its magnets, ordered alloys and semimetals, every crystal of over 24 atoms, and those with Pr, Nd or a noble gas.", "properties": {"valence offset": {"bar": "missed, with a mean error in a change of 0.92 eV, against a bar of 0.35 and 1.76 for predicting no change", "least_change_taken_as_resolved": "0.95 eV"}, "conduction offset": {"bar": "missed, with a mean error in a change of 0.70 eV, against a bar of 0.35 and 1.42 for predicting no change", "least_change_taken_as_resolved": "0.95 eV"}}}, "known_limit": "Our DFT code often warns that a k-mesh, which is shifted off Γ, lacks the crystal's symmetry. For 107 bulk crystals with that warning, the HSE06 gaps were within 0.1 eV of VASP's. Its effect on the slabs is untested. A slab of diamond, Si, Ge or a Si–Ge alloy has its far face, away from the interface, capped with hydrogen, which the counts of atoms include.", "warnings": ["Nothing tests whether the two crystals would react, or whether this interface could be grown. Other faces, endings or oxygen contents can give very different values."], "caution": "Some of these results are doubtful; see the notes after them.", "substrate": {"formula": "Ge", "space_group": "Fd-3m", "lattice_lengths_A": [5.658, 5.658, 5.658], "face": "(111)", "cells_in_the_ending": 1, "outer_planes_before_relaxing": "Ge, Ge at 0.8 Å", "hse06_gap_eV": 0.67, "r2scan_rvv10_gap_without_spin_orbit_coupling_eV": 0.44, "spin_orbit_coupling_included": true, "bare_ionisation_energy_eV": 4.67, "bare_electron_affinity_eV": 4.0}, "film": {"formula": "RuSi", "space_group": "P2_13", "lattice_lengths_A": [4.701, 4.701, 4.701], "face": "(100)", "cells_in_the_ending": 1, "outer_planes_before_relaxing": "RuSi, RuSi at 1.1 Å, RuSi at 2.4 Å", "note": "The lattice lengths are the unstrained crystal's, and the bare levels the strained film's.", "hse06_gap_eV": 0.7, "r2scan_rvv10_gap_without_spin_orbit_coupling_eV": 0.3, "spin_orbit_coupling_included": true, "bare_ionisation_energy_eV": 5.01, "bare_electron_affinity_eV": 4.32}, "fit": "3 cells of RuSi(100) on 5 of Ge(111), with [011] along [1-21], in 69.3 Å² and 195 atoms; the film is strained by +4.2% and +0.3% in the plane and −2.3% along its normal", "values": {"valence_offset_eV": 0.01, "conduction_offset_eV": 0.04, "work_of_separation_J_per_m2": 2.45, "shortest_distance_across_A": 2.39, "interface_dipole_eV": 0.35, "alignment": "between types I and II, as the two valence edges are nearly level"}, "standard_errors": {}, "definitions": {"valence_offset_eV": "The film's valence edge less the substrate's.", "conduction_offset_eV": "The film's conduction edge less the substrate's.", "work_of_separation_J_per_m2": "The energy to part the interface into two relaxed slabs, with the film still strained.", "shortest_distance_across_A": "The shortest distance between an atom of the substrate and one of the film.", "interface_dipole_eV": "How far joining raises the film's levels against the substrate's, from where a common vacuum level puts them."}, "search": ["the learned potential PET-MAD, with D3's dispersion, relaxed 32 placings, and has a work of separation of 2.54 J/m² for this one", "Ge ends, before relaxing and in one cell of its face, in Ge, Ge at 0.8 Å", "RuSi ends, before relaxing and in one cell of its face, in RuSi, RuSi at 1.1 Å, RuSi at 2.4 Å", "RuSi is chiral, and the search may have laid it in either hand"], "other_endings": [], "bonding": "shortest distance across 2.39 Å (Ru–Ge, the film's atom first); contacts within 1.17 times their covalent radii and 0.7 Å of both atoms' shortest: Ru–Ge 14.4 per nm² at 2.39–2.99 Å, Si–Ge 4.3 per nm² at 2.64–2.66 Å", "structure": {"cell_A": [[0.0, 6.93, 0.0], [-10.002, -3.465, 0.0], [0.0, 0.0, 60.48]], "symbols": "Ge Ge Ge Ge Ge Ge Ge Ge Ge Ge Ge Ge Ge Ge H Ge Ge Ge Ge Ge Ge Ge Ge Ge Ge Ge Ge Ge Ge H Ge Ge Ge Ge Ge Ge Ge Ge Ge Ge Ge Ge Ge Ge H Ge Ge Ge Ge Ge Ge Ge Ge Ge Ge Ge Ge Ge Ge H Ge Ge Ge Ge Ge Ge Ge Ge Ge Ge Ge Ge Ge Ge H Ru Si Si Ru Ru Si Si Ru Ru Si Si Ru Ru Si Si Ru Ru Si Si Ru Ru Si Si Ru Ru Si Si Ru Ru Si Si Ru Ru Si Si Ru Ru Si Si Ru Ru Si Si Ru Ru Si Si Ru Ru Si Si Ru Ru Si Si Ru Ru Si Si Ru Ru Si Si Ru Ru Si Si Ru Ru Si Si Ru Ru Si Si Ru Ru Si Si Ru Ru Si Si Ru Ru Si Si Ru Ru Si Si Ru Ru Si Si Ru Ru Si Si Ru Ru Si Si Ru Ru Si Si Ru Ru Si Si Ru Ru Si Si Ru Ru Si Si Ru", "substrate_atoms": 75, "positions_from_the_learned_potential_A": [[-5.99, 1.16, 9.2], [-7.99, 2.31, 9.98], [-7.99, 2.31, 12.42], [-7.99, 0.0, 13.25], [-8.0, -0.0, 15.69], [-6.0, 1.15, 16.51], [-6.0, 1.15, 18.96], [-8.0, 2.31, 19.78], [-8.0, 2.31, 22.23], [-8.0, -0.0, 23.04], [-7.96, -0.04, 25.5], [-6.0, 1.18, 26.4], [-6.06, 1.0, 28.86], [-8.17, 2.21, 29.83], [-5.99, 1.16, 7.66], [-1.99, 1.16, 9.2], [-3.99, 2.31, 9.98], [-3.99, 2.31, 12.42], [-3.99, 0.0, 13.25], [-4.0, -0.0, 15.69], [-2.0, 1.15, 16.51], [-2.0, 1.15, 18.96], [-4.0, 2.31, 19.78], [-4.0, 2.31, 22.23], [-4.0, -0.0, 23.04], [-4.04, -0.03, 25.5], [-2.05, 1.17, 26.2], [-2.16, 1.19, 28.61], [-3.84, 2.36, 30.03], [-1.99, 1.16, 7.66], [-3.99, 4.62, 9.2], [-5.99, -1.15, 9.98], [-5.99, -1.15, 12.42], [-5.99, 3.47, 13.25], [-6.0, 3.46, 15.69], [-4.0, 4.62, 16.51], [-4.0, 4.62, 18.96], [-6.0, -1.15, 19.78], [-6.0, -1.15, 22.23], [-6.0, 3.46, 23.04], [-6.01, 3.48, 25.55], [-3.98, 4.6, 26.41], [-3.97, 4.57, 28.9], [-5.96, -1.26, 29.77], [-3.99, 4.62, 7.66], [-7.99, -2.31, 9.2], [-9.99, -1.15, 9.98], [-9.99, -1.15, 12.42], [-10.0, 3.47, 13.25], [0.0, 0.0, 15.69], [-8.0, -2.31, 16.51], [-8.0, -2.31, 18.96], [-10.0, -1.15, 19.78], [-10.0, -1.15, 22.23], [0.0, 0.0, 23.04], [-9.99, -3.41, 25.48], [-8.01, -2.31, 26.47], [-8.04, -2.37, 29.01], [-0.16, 2.35, 29.33], [-7.99, -2.31, 7.66], [-9.99, 1.16, 9.2], [-1.99, 5.78, 9.98], [-1.99, 5.78, 12.42], [-1.99, 3.47, 13.25], [-2.0, 3.46, 15.69], [-0.0, 4.62, 16.51], [-0.0, 4.62, 18.96], [-2.0, 5.77, 19.78], [-2.0, 5.77, 22.23], [-2.0, 3.46, 23.04], [-2.01, 3.49, 25.47], [-9.96, 1.18, 26.16], [-9.96, 1.16, 28.54], [-1.88, 5.85, 29.37], [-9.99, 1.16, 7.66], [-8.45, 0.53, 52.82], [-9.63, 2.81, 52.82], [-6.8, 2.28, 52.13], [-1.27, 4.65, 51.99], [-8.8, 2.24, 50.66], [-1.23, -0.18, 50.66], [-0.68, 3.94, 49.8], [-9.6, -2.13, 49.66], [-8.72, 0.41, 48.48], [-9.58, 2.77, 48.34], [-6.82, 2.18, 47.51], [-1.23, 4.77, 47.37], [-8.78, 2.2, 46.18], [-1.26, -0.14, 46.06], [-0.68, 3.9, 45.21], [-9.6, -2.15, 45.08], [-8.73, 0.43, 43.88], [-9.58, 2.77, 43.77], [-6.82, 2.18, 42.92], [-1.23, 4.77, 42.78], [-8.78, 2.2, 41.58], [-1.26, -0.14, 41.47], [-0.68, 3.9, 40.62], [-9.6, -2.15, 40.48], [-8.73, 0.43, 39.29], [-9.58, 2.77, 39.17], [-6.82, 2.18, 38.33], [-1.23, 4.77, 38.19], [-8.78, 2.2, 36.99], [-1.26, -0.14, 36.88], [-0.67, 3.91, 36.04], [-9.62, -2.14, 35.9], [-8.7, 0.42, 34.7], [-9.52, 2.77, 34.59], [-6.83, 2.17, 33.75], [-1.17, 4.76, 33.69], [-8.77, 2.07, 32.3], [-1.16, -0.15, 32.23], [-0.49, 3.8, 31.63], [-9.48, -1.96, 31.46], [-5.12, 4.0, 52.82], [-6.29, -0.65, 52.82], [-3.47, -1.18, 52.13], [-7.94, -2.28, 51.99], [-5.47, -1.23, 50.66], [-7.9, -0.18, 50.66], [-7.35, 3.94, 49.8], [-6.27, 1.33, 49.66], [-5.38, 3.88, 48.48], [-6.25, -0.69, 48.34], [-3.48, 5.65, 47.51], [-7.9, -2.16, 47.37], [-5.44, -1.27, 46.18], [-7.93, -0.14, 46.06], [-7.35, 3.9, 45.21], [-6.27, 1.32, 45.08], [-5.39, 3.89, 43.88], [-6.24, -0.7, 43.77], [-3.48, 5.65, 42.92], [-7.9, -2.16, 42.78], [-5.44, -1.27, 41.58], [-7.93, -0.14, 41.47], [-7.35, 3.9, 40.62], [-6.27, 1.32, 40.48], [-5.39, 3.89, 39.29], [-6.24, -0.7, 39.17], [-3.48, 5.65, 38.33], [-7.9, -2.16, 38.19], [-5.44, -1.27, 36.99], [-7.93, -0.14, 36.88], [-7.34, 3.91, 36.04], [-6.28, 1.34, 35.91], [-5.35, 3.93, 34.7], [-6.23, -0.67, 34.58], [-3.51, 5.62, 33.76], [-7.85, -2.24, 33.73], [-5.57, -1.27, 32.29], [-7.91, -0.21, 32.3], [-7.09, 3.85, 31.66], [-6.02, 1.67, 31.25], [-1.79, 0.53, 52.82], [-2.96, 2.81, 52.82], [-0.14, 2.28, 52.13], [-4.61, 1.19, 51.99], [-2.13, 2.24, 50.66], [-4.56, 3.29, 50.66], [-4.01, 0.47, 49.8], [-2.93, 4.8, 49.66], [-2.05, 0.41, 48.48], [-2.91, 2.77, 48.34], [-0.15, 2.18, 47.51], [-4.56, 1.3, 47.37], [-2.11, 2.2, 46.18], [-4.59, 3.32, 46.06], [-4.01, 0.44, 45.21], [-2.93, 4.78, 45.08], [-2.06, 0.43, 43.88], [-2.91, 2.77, 43.77], [-0.15, 2.18, 42.92], [-4.56, 1.3, 42.78], [-2.11, 2.2, 41.58], [-4.59, 3.32, 41.47], [-4.01, 0.44, 40.62], [-2.93, 4.78, 40.48], [-2.06, 0.43, 39.29], [-2.91, 2.77, 39.17], [-0.15, 2.18, 38.33], [-4.56, 1.3, 38.19], [-2.11, 2.2, 36.99], [-4.59, 3.32, 36.88], [-4.02, 0.45, 36.04], [-2.93, 4.8, 35.91], [-2.07, 0.43, 34.69], [-2.9, 2.77, 34.59], [-0.17, 2.15, 33.72], [-4.58, 1.29, 33.67], [-2.24, 2.16, 32.36], [-4.56, 3.38, 32.36], [-3.71, 0.29, 31.73], [-2.79, 5.0, 31.43]], "relaxed_positions_A": [[-5.99, 1.16, 9.2], [-7.99, 2.31, 9.98], [-7.99, 2.31, 12.42], [-7.99, 0.0, 13.25], [-8.0, 0.0, 15.69], [-6.0, 1.15, 16.51], [-6.0, 1.15, 18.96], [-8.0, 2.31, 19.78], [-8.0, 2.31, 22.23], [-8.0, 0.0, 23.04], [-7.96, -0.03, 25.5], [-6.01, 1.2, 26.38], [-5.96, 0.97, 28.85], [-8.17, 2.28, 29.87], [-5.99, 1.16, 7.66], [-1.99, 1.16, 9.2], [-3.99, 2.31, 9.98], [-3.99, 2.31, 12.42], [-3.99, 0.0, 13.25], [-4.0, 0.0, 15.69], [-2.0, 1.15, 16.51], [-2.0, 1.15, 18.96], [-4.0, 2.31, 19.78], [-4.0, 2.31, 22.23], [-4.0, 0.0, 23.04], [-4.05, -0.01, 25.51], [-2.04, 1.17, 26.2], [-2.12, 1.16, 28.6], [-3.88, 2.28, 29.92], [-1.99, 1.16, 7.66], [-3.99, 4.62, 9.2], [-5.99, -1.15, 9.98], [-5.99, -1.15, 12.42], [-5.99, 3.47, 13.25], [-6.0, 3.46, 15.69], [-4.0, 4.62, 16.51], [-4.0, 4.62, 18.96], [-6.0, -1.15, 19.78], [-6.0, -1.15, 22.23], [-6.0, 3.46, 23.04], [-6.01, 3.5, 25.54], [-3.97, 4.62, 26.39], [-3.96, 4.54, 28.89], [-5.94, -1.28, 29.79], [-3.99, 4.62, 7.66], [-7.99, -2.31, 9.2], [-9.99, -1.15, 9.98], [-9.99, -1.15, 12.42], [-10.0, 3.47, 13.25], [0.0, 0.0, 15.69], [-8.0, -2.31, 16.51], [-8.0, -2.31, 18.96], [-10.0, -1.15, 19.78], [-10.0, -1.15, 22.23], [0.0, 0.0, 23.04], [-9.99, -3.42, 25.48], [-8.01, -2.31, 26.43], [-8.04, -2.33, 28.98], [-0.17, 2.37, 29.4], [-7.99, -2.31, 7.66], [-9.99, 1.16, 9.2], [-1.99, 5.78, 9.98], [-1.99, 5.78, 12.42], [-1.99, 3.47, 13.25], [-2.0, 3.46, 15.69], [0.0, 4.62, 16.51], [0.0, 4.62, 18.96], [-2.0, 5.77, 19.78], [-2.0, 5.77, 22.23], [-2.0, 3.46, 23.04], [-2.0, 3.49, 25.47], [-9.96, 1.17, 26.16], [-9.91, 1.16, 28.55], [-1.8, 5.84, 29.43], [-9.99, 1.16, 7.66], [-8.46, 0.53, 52.85], [-9.63, 2.81, 52.85], [-6.81, 2.28, 52.15], [-1.28, 4.65, 52.02], [-8.81, 2.24, 50.69], [-1.23, -0.18, 50.69], [-0.68, 3.94, 49.83], [-9.61, -2.13, 49.69], [-8.72, 0.41, 48.5], [-9.59, 2.78, 48.37], [-6.83, 2.19, 47.54], [-1.24, 4.77, 47.4], [-8.78, 2.2, 46.2], [-1.26, -0.14, 46.09], [-0.68, 3.9, 45.24], [-9.61, -2.14, 45.1], [-8.73, 0.43, 43.91], [-9.58, 2.77, 43.79], [-6.83, 2.19, 42.95], [-1.24, 4.77, 42.81], [-8.78, 2.2, 41.61], [-1.26, -0.14, 41.5], [-0.68, 3.9, 40.65], [-9.61, -2.14, 40.51], [-8.73, 0.43, 39.31], [-9.58, 2.77, 39.2], [-6.83, 2.19, 38.35], [-1.24, 4.77, 38.21], [-8.78, 2.2, 37.02], [-1.26, -0.14, 36.91], [-0.69, 3.91, 36.05], [-9.63, -2.15, 35.92], [-8.72, 0.38, 34.72], [-9.53, 2.75, 34.6], [-6.85, 2.18, 33.77], [-1.2, 4.76, 33.67], [-8.78, 2.03, 32.34], [-1.2, -0.18, 32.2], [-0.52, 3.77, 31.62], [-9.42, -2.13, 31.46], [-5.13, 4.0, 52.85], [-6.3, -0.65, 52.85], [-3.48, -1.18, 52.15], [-7.95, -2.28, 52.02], [-5.47, -1.22, 50.69], [-7.9, -0.18, 50.69], [-7.35, 3.94, 49.83], [-6.27, 1.34, 49.69], [-5.39, 3.88, 48.5], [-6.25, -0.69, 48.37], [-3.49, 5.65, 47.54], [-7.9, -2.16, 47.4], [-5.45, -1.26, 46.2], [-7.93, -0.14, 46.09], [-7.35, 3.9, 45.24], [-6.27, 1.32, 45.1], [-5.4, 3.89, 43.91], [-6.25, -0.7, 43.79], [-3.49, 5.65, 42.95], [-7.9, -2.16, 42.81], [-5.45, -1.26, 41.61], [-7.93, -0.14, 41.5], [-7.35, 3.9, 40.65], [-6.27, 1.32, 40.51], [-5.4, 3.89, 39.31], [-6.25, -0.7, 39.2], [-3.49, 5.65, 38.35], [-7.9, -2.16, 38.21], [-5.45, -1.26, 37.02], [-7.93, -0.14, 36.91], [-7.35, 3.9, 36.07], [-6.28, 1.32, 35.93], [-5.35, 3.89, 34.74], [-6.21, -0.69, 34.61], [-3.51, 5.64, 33.76], [-7.84, -2.24, 33.77], [-5.56, -1.3, 32.34], [-7.98, -0.26, 32.3], [-7.1, 3.84, 31.71], [-6.06, 1.66, 31.24], [-1.79, 0.53, 52.85], [-2.96, 2.81, 52.85], [-0.14, 2.28, 52.15], [-4.61, 1.19, 52.02], [-2.14, 2.24, 50.69], [-4.57, 3.29, 50.69], [-4.02, 0.47, 49.83], [-2.94, 4.8, 49.69], [-2.05, 0.41, 48.5], [-2.92, 2.78, 48.37], [-0.16, 2.19, 47.54], [-4.57, 1.3, 47.4], [-2.11, 2.2, 46.2], [-4.6, 3.32, 46.09], [-4.02, 0.44, 45.24], [-2.94, 4.78, 45.1], [-2.06, 0.43, 43.91], [-2.92, 2.77, 43.79], [-0.16, 2.19, 42.95], [-4.57, 1.3, 42.81], [-2.11, 2.2, 41.61], [-4.6, 3.32, 41.5], [-4.02, 0.44, 40.65], [-2.94, 4.78, 40.51], [-2.06, 0.43, 39.31], [-2.92, 2.77, 39.2], [-0.16, 2.19, 38.35], [-4.57, 1.3, 38.21], [-2.11, 2.2, 37.02], [-4.6, 3.32, 36.91], [-4.02, 0.45, 36.06], [-2.94, 4.78, 35.92], [-2.07, 0.4, 34.72], [-2.88, 2.76, 34.6], [-0.15, 2.12, 33.72], [-4.6, 1.3, 33.68], [-2.19, 2.14, 32.39], [-4.57, 3.34, 32.33], [-3.76, 0.31, 31.71], [-2.86, 5.02, 31.41]], "largest_force_eV_per_A": 0.051}, "notes_on_the_results": {"warnings": ["Alone, the slab of Ge has states deep in its gap, as a face that isn't fully reconstructed does. Its bare levels, the dipole and the work may therefore be far from a real surface's.", "Alone, the slab of RuSi has states deep in its gap, as a face that isn't fully reconstructed does. Its bare levels, the dipole and the work may therefore be far from a real surface's.", "The joined cell has next to no gap in r²SCAN, so the offsets depend on how the states there are filled."]}, "run_times": ["structure search with the learned potential PET-MAD and D3 (195 atoms): 310 s on 16 vCPUs (AMD EPYC).", "r²SCAN+rVV10 potentials and edges of a bulk crystal in our DFT code, 2 runs (2 to 8 atoms): 3 to 6 s each on 16 vCPUs (AMD EPYC).", "HSE06 band edges of a bulk crystal in our DFT code, 2 runs (2 to 8 atoms): 4 to 9 s each on 16 vCPUs (AMD EPYC).", "r²SCAN+rVV10 relaxation of a slab in our DFT code, 3 runs (75 to 195 atoms): 116 to 1,234 s each on 16 vCPUs (AMD EPYC, Intel Xeon).", "r²SCAN+rVV10 single point of a slab in our DFT code, 3 runs (75 to 195 atoms): 37 to 278 s each on 16 vCPUs (AMD EPYC, Intel Xeon)."]}